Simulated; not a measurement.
{"material": "amorphous Si₁₃Ga₈Se₅₀.₆Te₂₈.₄", "family": "chalcogenide glasses", "design": {"Ge": 0, "As": 0, "Sb": 0, "Si": 13, "Ga": 8, "chalcogens": {"Se": 64, "Te": 36}}, "nominal_atomic_percent": {"Si": 13, "Ga": 8, "Se": 50.56, "Te": 28.44}, "method": "One small cell of this glass, which a learned potential quenched from the melt. r²SCAN-D3 in the DFT code relaxed the atoms without spin, in a cell whose volume the potential had set, and HSE06 was run on the result. A gap lies between a cell's highest filled and lowest empty levels at Γ. The gap without tail states leaves about four orbitals per hundred atoms out of each band. The formation energy is from the elements' crystals, with no correction. The quench is many orders of magnitude faster than any real melt's, and the glass has no hydrogen or pores, so a deposited film may be denser or lighter. This composition may crystallise or unmix when it is really melted. In tests r²SCAN-D3 lowered the potential's resting cells by 20 to 75 meV/atom, so the potential's structures are approximate.", "check_against_measurements": "None of these values has been checked against measurements.", "atoms_in_the_cell": {"Ga": 6, "Se": 39, "Si": 10, "Te": 22}, "shows_crystalline_order": false, "formation_energy_ev_per_atom": -0.21, "r2scan_gap_ev": 0.369, "r2scan_gap_without_tail_states_ev": 1.131, "hse06_gap_ev": 0.737, "hse06_gap_without_tail_states_ev": 1.547, "relaxation": {"converged": true, "steps": 24, "energy_change_ev": -2.988, "largest_force_left_ev_per_angstrom": 0.049}, "structure_from_the_learned_potential": {"cubic_cell_side_angstrom": 13.589, "positions_angstrom": {"Ga": [[0.685, 12.517, 1.095], [12.36, 2.568, 4.458], [8.328, 2.237, 9.285], [7.283, 2.275, 12.859], [9.229, 4.039, 6.26], [12.624, 5.468, 7.141]], "Se": [[11.571, 3.294, 6.721], [5.703, 8.375, 6.845], [5.668, 10.114, 10.437], [7.998, 7.394, 10.582], [8.9, 10.06, 7.544], [3.377, 2.052, 10.899], [7.221, 12.282, 13.241], [7.773, 0.082, 3.25], [10.791, 12.742, 11.843], [8.882, 3.506, 3.913], [12.425, 9.712, 9.756], [7.308, 3.026, 7.285], [3.284, 12.349, 8.964], [12.165, 3.872, 2.45], [10.247, 11.653, 1.54], [10.838, 0.704, 4.365], [4.829, 11.948, 2.485], [9.118, 6.418, 6.819], [4.338, 6.537, 10.437], [12.274, 6.207, 11.801], [0.376, 0.292, 11.105], [1.042, 1.915, 3.858], [13.506, 6.487, 5.158], [1.407, 3.24, 0.112], [5.493, 1.768, 0.872], [12.572, 0.589, 1.007], [13.561, 10.593, 13.386], [12.661, 10.887, 4.041], [6.843, 1.159, 10.787], [0.051, 10.181, 7.761], [7.65, 9.91, 4.015], [10.355, 9.231, 12.191], [9.386, 1.732, 0.348], [9.43, 4.075, 10.331], [5.746, 4.923, 9.292], [6.891, 4.688, 12.877], [10.952, 6.857, 8.176], [5.962, 12.148, 6.17], [2.776, 13.426, 0.314]], "Si": [[6.336, 13.367, 1.484], [0.13, 2.355, 1.823], [1.896, 1.336, 12.477], [2.13, 0.593, 9.674], [9.346, 13.097, 13.57], [7.499, 5.168, 10.76], [7.03, 10.127, 6.206], [6.544, 11.907, 3.98], [11.342, 11.014, 13.233], [5.912, 7.994, 11.261]], "Te": [[1.314, 1.441, 7.438], [3.117, 8.693, 0.206], [9.489, 7.878, 0.628], [2.113, 6.97, 2.177], [3.068, 5.028, 6.276], [11.271, 7.211, 4.196], [12.151, 12.687, 5.801], [3.898, 4.881, 2.093], [1.059, 5.017, 8.771], [5.392, 5.458, 4.302], [7.995, 5.686, 3.025], [5.834, 8.195, 0.214], [0.343, 7.943, 10.871], [1.983, 8.496, 7.853], [9.994, 0.364, 8.411], [8.286, 11.952, 9.17], [12.872, 4.015, 10.662], [1.435, 11.454, 3.383], [12.079, 7.712, 1.629], [3.542, 9.127, 5.661], [3.224, 10.682, 10.987], [3.799, 2.458, 6.821]]}}, "structure_relaxed_by_dft": {"cubic_cell_side_angstrom": 13.589, "positions_angstrom": {"Ga": [[0.748, 12.497, 1.371], [12.178, 2.764, 4.34], [8.709, 2.16, 9.524], [7.155, 2.14, 12.774], [9.31, 4.292, 6.145], [12.601, 5.741, 6.991]], "Se": [[11.613, 3.532, 6.595], [5.789, 8.19, 6.949], [5.844, 10.047, 10.292], [7.996, 7.357, 10.742], [8.746, 10.243, 7.532], [3.374, 2.026, 10.875], [7.038, 12.154, 13.318], [7.441, 0.054, 3.289], [10.686, 12.311, 12.068], [8.575, 3.552, 3.973], [0.12, 10.253, 11.016], [7.587, 3.215, 7.528], [3.071, 12.34, 8.821], [11.66, 3.788, 1.912], [9.978, 11.66, 1.848], [10.621, 0.995, 4.06], [4.586, 11.909, 2.391], [9.392, 6.765, 6.33], [4.298, 6.516, 10.393], [12.178, 6.683, 10.835], [0.184, 0.586, 10.763], [0.9, 2.588, 3.73], [13.249, 6.748, 4.944], [1.397, 3.176, 13.555], [5.288, 1.732, 0.702], [12.633, 0.564, 0.935], [13.33, 10.37, 0.632], [12.81, 11.098, 4.307], [6.871, 1.146, 10.604], [0.244, 9.889, 8.646], [7.396, 9.842, 4.005], [10.325, 9.04, 12.548], [9.227, 1.586, 0.318], [9.734, 4.094, 10.463], [6.346, 4.807, 8.843], [6.78, 4.523, 12.713], [10.926, 6.996, 8.149], [5.579, 11.985, 6.128], [2.572, 13.024, 13.441]], "Si": [[6.105, 13.369, 1.441], [0.026, 2.435, 1.648], [1.772, 1.222, 12.333], [2.108, 0.724, 9.504], [9.159, 12.939, 0.097], [7.709, 5.058, 10.736], [6.886, 10.111, 6.238], [6.251, 11.827, 3.951], [11.175, 10.827, 0.135], [5.828, 7.908, 11.193]], "Te": [[1.796, 1.213, 7.01], [3.153, 8.955, 0.379], [9.524, 7.198, 0.504], [2.013, 6.906, 2.014], [3.946, 4.914, 6.192], [10.903, 7.119, 3.955], [11.672, 12.916, 5.68], [3.731, 4.838, 1.724], [1.267, 5.239, 8.245], [5.066, 6.065, 3.85], [7.937, 5.91, 3.339], [5.735, 8.145, 0.163], [0.715, 7.836, 11.782], [2.332, 8.312, 9.038], [10.257, 0.324, 8.608], [8.11, 12.206, 9.144], [0.032, 4.616, 10.616], [1.589, 11.864, 3.74], [12.101, 6.328, 1.264], [3.37, 8.645, 6.303], [3.425, 10.701, 10.818], [4.351, 2.187, 6.552]]}}, "run_times": ["a learned potential's quench at 0.5 K/ps in LAMMPS, 4 melts to a run, 4 runs (400 to 401 atoms): 8,144 to 8,285 s each on 4 vCPUs (AMD EPYC).", "a learned potential's quench of 6 small cells in LAMMPS (77 atoms): 256 s on 4 vCPUs (AMD EPYC).", "r²SCAN-D3 relaxation, 6 runs (77 atoms): 196 to 443 s each on 16 vCPUs (AMD EPYC).", "r²SCAN-D3 single point, 6 runs (77 atoms): 10 to 34 s each on 16 vCPUs (AMD EPYC, Intel Xeon).", "HSE06 single point, 6 runs (77 atoms): 30 to 48 s each on 16 vCPUs (AMD EPYC)."]}